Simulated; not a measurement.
{"formula": "SrAl4Te7", "space_group": "Pmn2_1", "property": "Bader charges", "method": {"name": "r²SCAN+rVV10, with Bader's analysis of the density", "program": "our DFT code", "known_error": "In our tests on over 100 crystals, our DFT code's and VASP's mean charges of an element differed by 0.01 e in the median, and by about 0.3 e at most, in perchlorates, where our DFT code's match a calculation with all the electrons."}, "notes": ["Sites are numbered by element in the order of the structure's list, and are given only where an element's atoms differ by 0.05 e or more.", "A Bader charge is not an oxidation state: in a salt it's usually smaller, and in an alloy it also counts how the atoms share the space.", "Our own script averages the atoms' charges, and gives any maximum of the density on a bond between two like atoms of a non-metal or metalloid to those atoms.", "The values leave out spin–orbit coupling.", "The remaining notes are on the crystal's structure and ground state.", "The gap in r²SCAN+rVV10 is typically 20 to 30% too narrow, by our tests.", "With spin–orbit coupling a gap in r²SCAN+rVV10 is usually too narrow, so it needn't be nearer the real one than the gap without."], "caution": "The crystal's structure or ground state is in some doubt; see the notes after the results.", "structure": {"cell": {"a": 16.875, "b": 7.064, "c": 6.846}, "sites": [["Sr", "2a", 0, 0.0955, 0], ["Al", "4b", 0.1214, 0.6552, 0.2555], ["Al", "4b", 0.2504, 0.831, 0.7674], ["Te", "2a", 0, 0.8342, 0.4036], ["Te", "4b", 0.1137, 0.701, 0.8781], ["Te", "4b", 0.1138, 0.3051, 0.3718], ["Te", "4b", 0.2432, 0.1911, 0.8773]], "relaxed_in": "r²SCAN+rVV10", "starting_structure": "a guess, made by putting other elements into a known structure and scaling its cell"}, "values": {"mean_charges_e": {"Sr": 1.56, "Al": 1.99, "Te": -1.36}, "charges_of_unlike_sites_e": {"Te1": -1.33, "Te2": -1.35, "Te3": -1.35, "Te4": -1.39}, "mean_basin_volumes_Å3": {"Sr": 25.4, "Al": 8.4, "Te": 49.7}}, "ground_state": {"method": "r²SCAN+rVV10", "program": "our DFT code", "energy_above_hull_meV_per_atom": 57, "magnetic_order": "none"}, "notes_on_the_results": {"notes": ["The remaining notes are on the crystal's structure and ground state.", "The ground state's band edges weren't searched for again with spin–orbit coupling, so its gap with that may be too wide."]}, "run_times": {"this_property": ["Our DFT code, r²SCAN+rVV10 single point with Bader charges (24 atoms, 60 k-points): 39 s on 16 vCPUs (AMD EPYC)."]}}